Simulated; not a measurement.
{"series": "Pairs of Be on a site of Ga with a defect on a site of Ga in wurtzite GaN, at the charge -2", "what_changes": "the partner", "about": "These values are gathered from the members' own records, and the series may have further members that aren't given here. A pair of members is compared in the methods that have both. The methods disagree on it if two put it in opposite orders, each by more than any stated margin, and it's otherwise too close to tell if one is within that margin. Signs are counted likewise. A percentage is null where the mean size is within the margin. Agreement between methods doesn't show that they're right.", "quantities": [{"quantity": "the relaxation volume with the Fermi level tied to the valence band's edge, in Å³", "methods_and_checks": ["Plane-wave PAW DFT, from supercells' stresses, with each method on its own lattice. Against measurements, and as a share of their mean size, HSE06 missed the volumes of 12 dopants in Si, Ge, GaAs and diamond by 20% on average, the pressure shifts of 16 levels in Si, Ge, GaAs and InP by 19%, and the traceless dipoles of 6 defects in Si and diamond by 26%, with every clear sign right. Most of those levels' shifts are largely the band's own. No other host was checked, and so no oxide or nitride."], "members": [{"member": "Be on a site of Ga", "note": "In the search this pair lay above its separated parts at every Fermi level, so it isn't bound, and would last only while they can't move.", "HSE06": -12.9, "DD-r²SCAN": -12.4, "r²SCAN": -13.2}, {"member": "Ca on a site of Ga", "note": "In the search this pair lay above its separated parts at every Fermi level, so it isn't bound, and would last only while they can't move.", "HSE06": 4.9, "DD-r²SCAN": 5.1, "r²SCAN": 4.5}, {"member": "Cd on a site of Ga", "note": "In the search this pair lay above its separated parts at every Fermi level, so it isn't bound, and would last only while they can't move.", "HSE06": 2.3, "DD-r²SCAN": 2.5, "r²SCAN": 2.0}, {"member": "Zn on a site of Ga", "note": "In the search this pair lay above its separated parts at every Fermi level, so it isn't bound, and would last only while they can't move.", "HSE06": -4.2, "DD-r²SCAN": -4.1, "r²SCAN": -4.8}, {"member": "a vacancy of Ga", "HSE06": -2.9, "DD-r²SCAN": -3.0, "r²SCAN": -4.2}], "agreement": {"margin": 0.7, "all methods": {"on_each_member's_sign": {"agree": 5, "disagree": 0}, "on_each_pair's_order": {"agree": 9, "disagree": 0, "too_close_to_tell": 1}}, "DD-r²SCAN against HSE06": {"on_each_member's_sign": {"agree": 5, "disagree": 0}, "on_each_pair's_order": {"agree": 10, "disagree": 0}, "mean_difference": 0.18, "mean_absolute_difference_as_percent_of_the_mean_size": 4.0, "mean_absolute_difference_in_changes_between_members_as_percent_of_their_mean_size": 3.1}, "r²SCAN against HSE06": {"on_each_member's_sign": {"agree": 5, "disagree": 0}, "on_each_pair's_order": {"agree": 9, "disagree": 0, "too_close_to_tell": 1}, "mean_difference": -0.58, "mean_absolute_difference_as_percent_of_the_mean_size": 10.7, "mean_absolute_difference_in_changes_between_members_as_percent_of_their_mean_size": 5.5}}}]}